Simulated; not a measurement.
{"reaction": "SnCl2 + SiHCl3 → Sn(SiCl3)Cl + HCl", "what": "Silylation in the gas: the SiCl3 of SiHCl3 takes the place of Cl on Sn, and that leaves with its H.", "about": "One reaction of two uncharged molecules in the gas. The first is a precursor for atomic layer or chemical vapour deposition, a fragment of one or the product of its earlier exchanges, and the other a co-reactant, etchant, by-product or radical that it may meet. Such reactions run where doses overlap, and are only analogues of those on a surface. The reaction was listed by rule, so the same pair may react faster in another way, and its molecules may never have been made. Each is taken as a monomer, though some, such as BH3 and many of Al's, dimerise. Formulas show which atoms are joined, and no multiple bonds.", "method": {"program": "PySCF 2.15.1, in Gaussian basis sets with density fitting. Elements beyond Kr have scalar-relativistic core potentials, and lighter ones no relativity.", "search": "The learned potential OrbMol-v2 searched each molecule's shapes, conformers and spins. It sought the path from random guesses with the bonds half made, and by drawing the free molecules together, and followed each saddle down on both sides. Isomers of one complex are taken to interconvert freely.", "structures": "The lowest few forms of each molecule and the lowest path's saddles were relaxed in ωB97X-D3(BJ), in def2-TZVP with def2-SVP on C and H. So were that path's intermediates, and the reactants' complex and the deepest one where the potential binds them by over 34 kJ/mol, in one whole spin. That functional also gave the harmonic vibrations (by finite differences), the dipoles, the Mayer bond orders and the Hirshfeld charges, whose free atoms are spherical, spin-restricted Hartree–Fock ones.", "energies": "Single points on those structures in def2-TZVPD, with no counterpoise correction. ωB97M-V is the main method, and each molecule has the spin that is lowest in it. Open shells are unrestricted, and so is a singlet saddle, pair's complex or molecule with a partly filled d shell, where ωB97X-D3(BJ) finds that lower. Those states were tested for stability only in that functional, from which the others start. The d⁰ molecules of Cr, Ru and Os were tested too, unless a doubt says otherwise, but are taken as open shells only where all four functionals prefer that by 8 kJ/mol or more, since exact exchange favours it. Other singlet molecules are restricted and untested. r²SCAN has no exact exchange, and usually puts barriers too low. Spin–orbit coupling is left out, but for the levels of free O, OH and halogen atoms, which are from separate first-order PBE0 runs in our DFT code.", "CCSD(T)": "On restricted Hartree–Fock orbitals with a frozen core, in def2-TZVPP, plus MP2's change on going to def2-QZVPP. It isn't extrapolated to a complete basis. Transition metals' outer s and p shells, and the d shells of Ga to Br and In to I, are correlated in these valence bases with no counterpoise correction, which overbinds their saddles and complexes (by up to 26 kJ/mol, or 39%, in a few tests in MP2).", "thermal_terms": "Ideal gases at 1 bar, of rigid rotors with unscaled harmonic vibrations, each in one conformer. The entropy of modes under about 100 cm⁻¹ is damped by Grimme's formula. All the methods share these terms.", "rates": "Transition-state theory from the free reactants over each saddle, with Eckart's tunnelling. That is in series with their meeting, as hard spheres 5 Å across, and with the products' parting, by detailed balance with such a meeting (or for a single product, with its falling apart at kT/h). They're forward rates, in the limit of high pressure, with any complex in a steady state. An error of 10 kJ/mol changes one eightfold at 300 °C. The shared entropies' error can be tenfold too, and isn't in the spread."}, "known_errors": ["Against measurements on small molecules, ωB97M-V missed three of our five marks. Its reaction enthalpies are off by 7 kJ/mol on average (8%) in 27 cases with no transition metal, which passed, and by 20 (24%) in 14 with one, which missed. Its 16 rates of abstraction are off threefold on average, which passed. Its 12 other rates are off twentyfold, and their changes between like cases by 106%, which missed. The worst are its only two of transition metals: Ti(NMe2)4 with NH3 is ten million times too slow, for no known reason, and Fe(CO)4 with H2, which changes spin, 20,000 times too fast. Its 20 activation energies are off by 7 kJ/mol (42%), which missed. In that order CCSD(T), which lacks that Ti case, is off by 6%, 16%, elevenfold, eightfold and 21%. Four more cases have no calculated rate. Nearly all the rates are of silanes and germanes, and none is of Mo, W, Ru, Rh or Ir, nor of an exchange between centres, a silylation, an addition to an oxo or a transfer of O.", "In 47 random cases with a rate, most of them small, a separate search from other random starts gave one over ten times higher in 1 (2%), by 300,000 times, and over ten times lower in 2.", "DFT refines only the potential's lowest saddle for a stage, unless that fails. "], "molecules": {"SnCl2": {"spin": "singlet", "reacting_bonds": ["Sn–Cl 2.35 Å, order 1.01"], "charges_e": ["Sn +0.49"], "dipole_D": 3.31, "symmetry_number": 2}, "SiHCl3": {"spin": "singlet", "reacting_bonds": ["H–Si 1.47 Å, order 0.94"], "dipole_D": 0.83, "symmetry_number": 3}, "Sn(SiCl3)Cl": {"spin": "singlet", "reacting_bonds": ["Sn–Si 2.61 Å, order 0.89"], "charges_e": ["Sn +0.38"], "dipole_D": 3.1, "symmetry_number": 1}, "HCl": {"spin": "singlet", "reacting_bonds": ["H–Cl 1.28 Å, order 0.99"], "dipole_D": 1.26, "symmetry_number": 1}}, "reaction_enthalpy_at_298_K_kJ_mol": {"ωB97M-V": 127.0, "PW6B95-D3(BJ)": 123.2, "PBE0-D3(BJ)": 116.6, "r²SCAN-D4": 130.1, "CCSD(T)": 126.1, "range": "13.5 kJ/mol, 11% of their mean size", "signs": "agree"}, "of_which_zero_point_kJ_mol": -6.5, "reaction_entropy_at_298_K_J_mol_K": -4.1, "ωB97M-V_reaction_free_energy_at_1_bar_kJ_mol": {"100 °C": 129.5, "200 °C": 131.2, "300 °C": 132.9, "400 °C": 134.7}, "paths": [{"whole_spin": "singlet", "tries": 192, "path": "The lowest found. A lower one may exist.", "stages": [{"saddle_between": "the reactants' complex and the products' complex, by descents in DFT", "imaginary_mode_cm-1": "891i", "enthalpy_over_the_free_reactants_at_298_K_kJ_mol": {"ωB97M-V": 141.5, "PW6B95-D3(BJ)": 126.6, "PBE0-D3(BJ)": 111.3, "r²SCAN-D4": 113.0, "CCSD(T)": 139.1, "range": "30.2 kJ/mol, 24% of their mean size", "signs": "agree"}, "of_which_zero_point_kJ_mol": -7.7, "entropy_at_298_K_J_mol_K": -156.8, "parting": ["Sn–Cl 2.68 Å, order 0.51", "H–Si 1.89 Å, order 0.31"], "forming": ["Sn–Si 2.81 Å, order 0.53", "H–Cl 1.52 Å, order 0.48"], "other_bonds_between_the_two": ["Sn–H 2.18 Å, order 0.12"], "charge_on_the_first_reactants_atoms_e": 0.04, "structure_Å": "Sn 0.00 0.00 0.00; Cl 1.62 -1.66 0.34; Cl -1.44 -1.55 -1.66; Cl -1.55 -3.42 2.10; Si -1.69 -1.43 1.74; H -1.55 -1.52 -0.14; Cl -3.64 -0.86 1.92; Cl -0.65 -0.45 3.24"}], "lowest_complexes_found": [{"what": "the products' complex", "enthalpy_over_the_free_reactants_at_298_K_kJ_mol": {"ωB97M-V": 86.5, "PW6B95-D3(BJ)": 83.8, "PBE0-D3(BJ)": 73.2, "r²SCAN-D4": 85.6, "range": "13.3 kJ/mol, 16% of their mean size", "signs": "agree"}, "entropy_at_298_K_J_mol_K": -139.1, "parting": ["Sn–Cl 2.90 Å, order 0.28", "H–Si 2.96 Å, order 0.00"], "forming": ["Sn–Si 2.63 Å, order 0.86", "H–Cl 1.30 Å, order 0.90"], "charge_on_the_first_reactants_atoms_e": 0.04}]}], "rates": {"°C": [100, 200, 300, 400], "log10_rate_constant_cm3_per_molecule_and_s": {"ωB97M-V": [-34.4, -30.2, -27.5, -25.5], "PW6B95-D3(BJ)": [-32.3, -28.6, -26.1, -24.4], "PBE0-D3(BJ)": [-30.3, -27.0, -24.8, -23.2], "r²SCAN-D4": [-30.6, -27.2, -24.9, -23.4], "CCSD(T)": [-34.0, -29.9, -27.2, -25.3], "range": [4.1, 3.2, 2.7, 2.3]}, "ωB97M-V_log10_chance_per_collision": [-24.7, -20.6, -17.9, -16.0], "ωB97M-V_limited_at_300_°C_by": "a saddle", "ωB97M-V_tunnelling_factor_at_the_highest_saddle": [1.6, 1.4, 1.2, 1.2]}, "run_times": ["search over shapes, conformers and spins, with the learned potential OrbMol-v2, 4 runs (2 to 6 atoms): 10 to 15 s each on 4 vCPUs (AMD EPYC).", "ωB97X-D3(BJ) relaxations and vibrations, and single points in four functionals, in PySCF, 2 runs (2 to 3 atoms): 8 to 57 s each on 4 vCPUs (AMD EPYC).", "ωB97X-D3(BJ) relaxations and vibrations, and single points in four functionals, in PySCF, 2 runs (5 to 6 atoms): 83 to 307 s each on 8 vCPUs (AMD EPYC, Intel Xeon).", "search for a reaction's path, with the learned potential OrbMol-v2, 2 runs (8 atoms): 134 to 233 s each on 16 vCPUs (AMD EPYC).", "ωB97X-D3(BJ) saddle search and vibrations, and single points in four functionals, in PySCF (8 atoms): 2,245 s on 8 vCPUs (AMD EPYC).", "ωB97X-D3(BJ) relaxation of a complex, its vibrations, and single points in four functionals, in PySCF (8 atoms): 650 s on 8 vCPUs (Intel Xeon).", "CCSD(T) in a triple-zeta basis, and MP2 in that and a quadruple-zeta one, in PySCF (8 atoms): 1,166 s on 16 vCPUs (Intel Xeon).", "CCSD(T) in a triple-zeta basis, and MP2 in that and a quadruple-zeta one, in PySCF, 3 runs (2 to 5 atoms): 4 to 143 s each on 4 vCPUs (AMD EPYC).", "CCSD(T) in a triple-zeta basis, and MP2 in that and a quadruple-zeta one, in PySCF (6 atoms): 983 s on 8 vCPUs (Intel Xeon)."]}